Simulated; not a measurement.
{"film": "amorphous In–Ga oxide (In:Ga = 1:2)", "defect": "an added O₂ molecule", "method": "Plane-wave PAW DFT in our DFT code, at the one k-point (¼, ¼, ¼) and at the film's own fixed lattice. r²SCAN found the structures, with the middle of a smooth cutoff at 330 eV in the searches and then at 540 eV. HSE06, DD-PBE0 and HISS are single points at those structures, at 510 eV. DD-PBE0 has 1/ε∞ = 0.284 of exact exchange, by the film's calculated ε∞, and HISS is a double range-separated hybrid. An even number of electrons was relaxed without spin, and then tested for a lower magnetic state in r²SCAN, but not in the hybrids. \"HSE06, relaxed\" is no single point, but has each structure converged again in HSE06. At each charge DFT relaxed starting structures about the site. Where a first round of those gave a form of the wanted sort, with an even number of electrons, a learned potential proposed more. The lowest form of that sort was taken, which needn't be the lowest in the cell. Where hops were searched, it then settled, step by step, into any lower minimum that it reaches with its charge kept, either over less than 0.2 eV or, if that minimum is no hop away, by a way no higher than its lowest hop. The film wasn't annealed about it. The two added O stay bonded: as a molecule at 0, a superoxide at −1 and a peroxide at −2. Unlike other even forms, the molecule was relaxed with spin, as a triplet, and has to keep at least 1.4 of its spin of 2 on its own atoms. Two separate added O may lie lower, and so may the charge −4, as two oxide ions. The first starts lay within about 3.5 Å of the chosen O, and were followed wherever they relaxed to. No dispersion correction was added, which would lower a molecule's energy in the film. Its turning and rattling are treated as harmonic vibrations, which is crude in a wide void. A hop moves the defect by over 1.5 Å, or changes which anions are bonded to each other. It keeps its charge all the way, and in r²SCAN has a barrier back of at least 0.15 eV. Ways on which the charge leaves for a band weren't aimed at, and don't count. A hop may only cross the void that it's in, and leaving that can take several times as much, so the lowest doesn't show how mobile it is. It starts beside its cell's widest void, so the barriers to leaving that are probably higher than those between narrower places. Only the triplet's moves to other voids were aimed at, and at most sites only to those in which the molecule has at least 1.6 of its spin. That shuts out narrow voids, and any where it shares its spin with the film's O. A way counts if it keeps 1.4 at every minimum, though it may have less at a saddle. Splitting, or bonding to the film's O as a singlet, may be easier. A hop's barrier is r²SCAN's highest saddle over the start, with no zero-point energy or correction for images. Where it has several, those within 0.1 eV of that one were tested too, and some lower ones, as where its prefactor is large. Its rate adds the waiting time over any of them that lengthens the wait by a quarter or more in some method. An untested one may still be the slowest. A rate is along that one way, and counts no time in any minimum but the start. A hop's end may fall further. A single hop may be undone, so these aren't the activation energies of diffusion. Rates are from harmonic transition-state theory with quantum modes and no thermal expansion, times Skodje and Truhlar's tunnelling factor for a parabolic barrier. A prefactor is one saddle's rate divided by exp(−barrier/kT), so it includes the zero-point energy, which the barrier leaves out. Every method's rate has r²SCAN's prefactor, in which any other mode within 15 cm⁻¹ of zero counts as 15. A hop is a site's lowest of its sort in r²SCAN, even where the defect would sooner ionise. A site has no value where none of that sort was converged, and may have none where its search suggests a lower one, so those that have one needn't be typical. Nor has it one in a method in which the hop is shallow, with a filled level at its start or a counted saddle over the conduction edge or within 0.3 eV of it. Of a site's hops that end with the same sort of bonds among anions, only the lowest counts, and none does where a lower way was left unjoined. Two sites that lead to one form and hop count once. Each quantity is over the sites that have it in all the methods shown, if there are at least four, and a method that lacks over a fifth of its sites isn't shown. Any groups are by the metals about the defect's anion at the start.", "film's_making": "The film is modelled by 8 cubic, periodic and stoichiometric cells of 180 atoms, with no surface and no hydrogen of their own. A learned potential cooled each from a melt, at 10 K/ps from 1,900 to 700 K, at no pressure. r²SCAN relaxed the cells to zero pressure, though a cube keeps a shear stress of about 1 GPa, and aged them: it put a vacancy (neutral, and +2) or a proton at each O, or a hydride beside each metal atom, relaxed, undid that and relaxed again, and kept any form that was over 0.04 eV lower with no O–O or metal–metal bond. A wider search can still find lower ones. A sputtered or ALD film isn't made so, and its structure may differ.", "known_errors": {"hops": "At 14 sites of seven such defects in two compositions, r²SCAN's search was repeated with about twice the starts and paths. Two, of F and Cl in an O's place, found lower starts and hadn't ended. Of the others' 14 lowest barriers, eight stayed within 0.05 eV, and six fell, by 3 to 23%, so a lower hop is often missed. Converged again in cells four times as large, in r²SCAN at the lower cutoff, 13 barriers moved by 0.06 eV (root mean square; 4% of their mean), and one of them by about 20%. Another, which moves 26 atoms, didn't converge there. At the same structures, 94 r²SCAN barriers, none of them O₂'s, differed in VASP by 0.05 eV (root mean square; 4% of their mean), and the oxide ion's by 9%. Against the RPA at the same structures, 131 barriers of F, Cl, N₂ and the oxide ion differed by 8% in r²SCAN, 4% in HSE06, 5% in DD-PBE0 and 14% in HISS (root mean squares, over their mean of 1.3 eV). These defects' prefactors weren't tested, and nor was the harmonic approximation."}, "lab_check": {"hops": "We know of no measured barrier or rate that is surely this defect's, so these values are unchecked."}, "density_g/cm³": 5.82, "sites": "8 in 8 cells, each an O that was chosen beside its cell's widest void", "sites_at_which_a_hop_was_found,_by_charge": {"0": 6}, "the barrier of the lowest hop found at charge 0 (O₂ moves to another place), in eV": {"sites": 6, "mean": {"r²SCAN": 1.44, "HSE06": 1.43, "DD-PBE0": 1.43, "HISS": 1.48, "HSE06, relaxed": 1.42}, "standard_deviation": {"r²SCAN": 0.85, "HSE06": 0.9, "DD-PBE0": 0.91, "HISS": 0.96, "HSE06, relaxed": 0.88}, "least": {"r²SCAN": 0.34, "HSE06": 0.27, "DD-PBE0": 0.26, "HSE06, relaxed": 0.28}, "most": {"r²SCAN": 2.42, "HSE06": 2.43, "DD-PBE0": 2.45, "HISS": 2.55, "HSE06, relaxed": 2.4}, "note": "Those that have it needn't be typical. At 6 of them, in some method and with electrons at the conduction edge, the defect may sooner change its charge."}, "log10 of the rate per second of the lowest hop found at charge 0 (O₂ moves to another place), at 100 °C": {"sites": 6, "mean": {"r²SCAN": -7.3, "HSE06": -7.4, "DD-PBE0": -7.6, "HISS": -8.4, "HSE06, relaxed": -7.3}, "standard_deviation": {"r²SCAN": 11.7, "HSE06": 12.1, "DD-PBE0": 12.2, "HISS": 12.6, "HSE06, relaxed": 11.9}}, "log10 of the rate per second of the lowest hop found at charge 0 (O₂ moves to another place), at 250 °C": {"sites": 6, "mean": {"r²SCAN": -1.7, "HSE06": -1.8, "DD-PBE0": -1.9, "HISS": -2.5, "HSE06, relaxed": -1.8}, "standard_deviation": {"r²SCAN": 8.4, "HSE06": 8.7, "DD-PBE0": 8.7, "HISS": 9.0, "HSE06, relaxed": 8.5}}, "log10 of the rate per second of the lowest hop found at charge 0 (O₂ moves to another place), at 400 °C": {"sites": 6, "mean": {"r²SCAN": 1.3, "HSE06": 1.3, "DD-PBE0": 1.2, "HISS": 0.7, "HSE06, relaxed": 1.3}, "standard_deviation": {"r²SCAN": 6.5, "HSE06": 6.8, "DD-PBE0": 6.8, "HISS": 7.1, "HSE06, relaxed": 6.7}}}